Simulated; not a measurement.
{"material": "Fm-3m Cs₂PtCl₆(110) on Fm-3m Na₂Te(110)", "family": "junctions of semiconductors and insulators", "design": {"substrate": "Na2Te", "film": "Cs2PtCl6", "fit": 1}, "method": "One abrupt interface between two stoichiometric slabs in vacuum, at 0 K, with the film strained to the substrate. Indices are on the axes of each space group's standard setting. Each crystal was relaxed beforehand in r²SCAN+rVV10 in VASP. The learned potential PET-MAD ranked its faces and endings, and with D3 chose the arrangement, and but for magnetic metals and some other magnets set the film's thinning and inner displacements and each slab's far face, which DFT holds as they are. r²SCAN+rVV10 in our DFT code (PAW, 480 eV, dipole correction) relaxed up to 6 Å on each side of the interface, and the same atoms of each slab alone, for up to three pairs of endings. The values are those of the pair with the highest work of separation less the cost of its two cuts, which is the potential's less what the bare slabs gain in DFT. Band edges are those of the unstrained bulk crystals in HSE06, plus any spin–orbit shift from r²SCAN in VASP, lined up by the atoms' potentials in each slab's middle, and followed to the interface along any field there.", "check_against_measurements": {"summary": "The valence offsets were compared with published measurements on 103 pairs, whatever face was measured, and the conduction offsets on 40, many of them derived from measured gaps. They were 0.91 and 0.93 eV off (root mean square). Half of the valence offsets were within 0.38 eV, but 19 missed by over 1 eV, and the worst by 3.9 eV. Sorted afterwards, those with a face that is said to be made neutral by a partly filled plane, or with a warning of a field, did no better than predicting no change, and those with a gap of over 6 eV were about 1.2 eV off. The work and the dipole are unchecked. About a fifth of the library was added after this comparison: most of its magnets, ordered alloys and semimetals, every crystal of over 24 atoms, and those with Pr, Nd or a noble gas.", "properties": {"valence offset": {"bar": "missed, with a mean error in a change of 0.92 eV, against a bar of 0.35 and 1.76 for predicting no change", "least_change_taken_as_resolved": "0.95 eV"}, "conduction offset": {"bar": "missed, with a mean error in a change of 0.70 eV, against a bar of 0.35 and 1.42 for predicting no change", "least_change_taken_as_resolved": "0.95 eV"}}}, "known_limit": "Our DFT code often warns that a k-mesh, which is shifted off Γ, lacks the crystal's symmetry. For 107 bulk crystals with that warning, the HSE06 gaps were within 0.1 eV of VASP's. Its effect on the slabs is untested.", "warnings": ["Nothing tests how far the two crystals would react in time, or whether this interface could be grown. Other faces, endings or oxygen contents can give very different values."], "caution": "Some of these results are doubtful; see the notes after them.", "substrate": {"formula": "Na2Te", "space_group": "Fm-3m", "lattice_lengths_A": [7.223, 7.223, 7.223], "face": "(110)", "cells_in_the_ending": 1, "outer_planes_before_relaxing": "Na₂Te, Na₂Te at 2.6 Å", "on_the_relaxed_bare_face": "each element's outermost atom lies at a depth of 0.0 Å for Te and 0.1 Å for Na", "hse06_gap_eV": 2.72, "r2scan_rvv10_gap_without_spin_orbit_coupling_eV": 2.66, "spin_orbit_coupling_included": true, "bare_ionisation_energy_eV": 5.07, "bare_electron_affinity_eV": 2.35}, "film": {"formula": "Cs2PtCl6", "space_group": "Fm-3m", "lattice_lengths_A": [10.153, 10.153, 10.153], "face": "(110)", "cells_in_the_ending": 1, "outer_planes_before_relaxing": "Cl₂, Cs₂PtCl₂ at 1.7 Å (the cut goes through a plane of Cl₄, and leaves it partly filled, with Cl₂)", "on_the_relaxed_bare_face": "each element's outermost atom lies at a depth of 0.0 Å for Cl, 1.6 Å for Pt and 1.6 Å for Cs", "note": "The lattice lengths are the unstrained crystal's, and the bare levels the strained film's.", "hse06_gap_eV": 3.15, "r2scan_rvv10_gap_without_spin_orbit_coupling_eV": 2.18, "spin_orbit_coupling_included": true, "bare_ionisation_energy_eV": 7.84, "bare_electron_affinity_eV": 4.69}, "fit": "1 cell of Cs₂PtCl₆(110) on 2 of Na₂Te(110), with [1-10] along [001], in 73.8 Å² and 102 atoms; the film is strained by +0.6% and +0.6% in the plane and −0.2% along its normal", "values": {"valence_offset_eV": -1.95, "conduction_offset_eV": -1.52, "work_of_separation_J_per_m2": 0.3, "shortest_distance_across_A": 2.97, "interface_dipole_eV": 0.82, "alignment": "staggered (type II), with the lower conduction edge in Cs₂PtCl₆ and the higher valence edge in Na₂Te"}, "standard_errors": {}, "definitions": {"valence_offset_eV": "The film's valence edge less the substrate's.", "conduction_offset_eV": "The film's conduction edge less the substrate's.", "work_of_separation_J_per_m2": "The energy to part the interface into two relaxed slabs, with the film still strained.", "shortest_distance_across_A": "The shortest distance between an atom of the substrate and one of the film.", "interface_dipole_eV": "How far joining raises the film's levels against the substrate's, from where a common vacuum level puts them."}, "search": ["the learned potential PET-MAD, with D3's dispersion, relaxed 32 placings, and has a work of separation of 0.36 J/m² for this one", "Na₂Te ends, before relaxing and in one cell of its face, in Na₂Te, Na₂Te at 2.6 Å", "Cs₂PtCl₆ ends, before relaxing and in one cell of its face, in Cl₂, Cs₂PtCl₂ at 1.7 Å (the cut goes through a plane of Cl₄, and leaves it partly filled, with Cl₂)"], "other_endings": [], "bonding": "shortest distance across 2.97 Å (Cl–Na, the film's atom first); contacts within 1.17 times their covalent radii and 0.7 Å of both atoms' shortest: Cl–Na 5.4 per nm² at 2.97–2.99 Å, Cs–Te 2.7 per nm² at 4.33–4.36 Å", "structure": {"cell_A": [[0.0, 7.223, 0.0], [-10.216, 0.0, 0.0], [0.0, 0.0, 56.0]], "symbols": "Na Na Te Na Na Te Na Na Te Na Na Te Na Na Te Na Na Te Na Na Te Na Na Te Na Na Te Na Na Te Na Na Te Na Na Te Na Na Te Na Na Te Na Na Te Na Na Te Cl Cl Cs Cs Pt Cl Cl Cl Cl Cl Cl Cs Cs Pt Cl Cl Cl Cl Cl Cl Cs Cs Pt Cl Cl Cl Cl Cl Cl Cs Cs Pt Cl Cl Cl Cl Cl Cl Cs Cs Pt Cl Cl Cl Cl Cl Cl Cs Cs Pt Cl Cl Cl Cl", "substrate_atoms": 48, "positions_from_the_learned_potential_A": [[-5.1, 5.24, 7.61], [-5.1, 1.99, 7.61], [-2.54, 3.61, 7.55], [-2.55, 1.82, 10.05], [-2.56, 5.4, 10.05], [-5.11, 0.0, 9.99], [-5.11, 5.42, 12.6], [-5.11, 1.81, 12.6], [-2.55, 3.61, 12.6], [-2.55, 1.81, 15.15], [-2.55, 5.42, 15.15], [-5.11, 0.0, 15.15], [-5.11, 5.42, 17.7], [-5.11, 1.81, 17.7], [-2.55, 3.61, 17.7], [-2.55, 1.81, 20.26], [-2.55, 5.42, 20.26], [-5.11, 0.0, 20.26], [-5.11, 5.48, 22.96], [-5.11, 1.74, 22.96], [-2.6, 3.61, 22.85], [-2.44, 1.75, 25.42], [-2.44, 5.45, 25.45], [-5.11, 7.22, 25.58], [-10.21, 5.24, 7.61], [-10.21, 1.99, 7.61], [-7.65, 3.61, 7.55], [-7.66, 1.82, 10.05], [-7.66, 5.4, 10.05], [-0.0, 0.0, 9.99], [0.0, 5.42, 12.6], [0.0, 1.81, 12.6], [-7.66, 3.61, 12.6], [-7.66, 1.81, 15.15], [-7.66, 5.42, 15.15], [0.0, 0.0, 15.15], [0.0, 5.42, 17.7], [0.0, 1.81, 17.7], [-7.66, 3.61, 17.7], [-7.66, 1.81, 20.26], [-7.66, 5.42, 20.26], [0.0, 0.0, 20.26], [-0.0, 5.24, 22.59], [-0.0, 1.97, 22.6], [-7.62, 3.61, 22.85], [-7.8, 1.75, 25.43], [-7.79, 5.45, 25.44], [-0.01, 7.21, 24.72], [-5.09, 5.56, 48.45], [-5.09, 1.65, 48.45], [-2.65, 3.61, 46.8], [-7.53, 3.61, 46.79], [-5.09, 7.22, 46.81], [-7.43, 7.22, 46.81], [-2.75, 7.22, 46.82], [-5.09, 1.65, 45.14], [-5.09, 5.56, 45.15], [-10.2, 1.96, 44.92], [-10.2, 5.26, 44.92], [-7.64, 7.22, 43.23], [-2.54, 7.22, 43.24], [-10.19, 3.61, 43.25], [-2.32, 3.61, 43.25], [-7.85, 3.61, 43.25], [-10.19, 5.27, 41.59], [-10.19, 1.95, 41.59], [-5.09, 5.57, 41.32], [-5.09, 1.66, 41.31], [-2.54, 3.61, 39.66], [-7.64, 3.61, 39.66], [-5.09, 7.22, 39.66], [-7.43, 7.21, 39.66], [-2.75, 7.22, 39.66], [-5.09, 1.65, 38.01], [-5.09, 5.56, 38.01], [-10.2, 1.95, 37.74], [-10.2, 5.27, 37.73], [-7.65, 7.22, 36.08], [-2.53, 7.22, 36.08], [-10.19, 3.61, 36.08], [-2.32, 3.6, 36.08], [-7.86, 3.61, 36.08], [-10.19, 5.27, 34.43], [-10.19, 1.95, 34.43], [-5.09, 5.57, 34.15], [-5.09, 1.66, 34.15], [-2.51, 3.6, 32.55], [-7.67, 3.61, 32.55], [-5.09, 7.22, 32.51], [-7.43, 7.22, 32.51], [-2.74, 7.22, 32.52], [-5.09, 1.67, 30.83], [-5.09, 5.55, 30.83], [-10.19, 1.93, 30.52], [-10.19, 5.3, 30.52], [-7.64, 0.01, 29.09], [-2.52, 0.01, 29.1], [-10.2, 3.62, 28.81], [-2.33, 3.62, 28.72], [-7.85, 3.61, 28.7], [-10.2, 5.26, 27.13], [-10.21, 1.99, 27.12]], "relaxed_positions_A": [[-5.1, 5.24, 7.61], [-5.1, 1.99, 7.61], [-2.54, 3.61, 7.55], [-2.55, 1.82, 10.05], [-2.56, 5.4, 10.05], [-5.11, 0.0, 9.99], [-5.11, 5.42, 12.6], [-5.11, 1.81, 12.6], [-2.55, 3.61, 12.6], [-2.55, 1.81, 15.15], [-2.55, 5.42, 15.15], [-5.11, 0.0, 15.15], [-5.11, 5.42, 17.7], [-5.11, 1.81, 17.7], [-2.55, 3.61, 17.7], [-2.55, 1.81, 20.26], [-2.55, 5.42, 20.26], [-5.11, 0.0, 20.26], [-5.11, 5.49, 22.95], [-5.11, 1.73, 22.95], [-2.6, 3.61, 22.88], [-2.45, 1.78, 25.45], [-2.45, 5.43, 25.46], [-5.11, 7.22, 25.61], [-10.21, 5.24, 7.61], [-10.21, 1.99, 7.61], [-7.65, 3.61, 7.55], [-7.66, 1.82, 10.05], [-7.66, 5.4, 10.05], [-0.0, 0.0, 9.99], [0.0, 5.42, 12.6], [0.0, 1.81, 12.6], [-7.66, 3.61, 12.6], [-7.66, 1.81, 15.15], [-7.66, 5.42, 15.15], [0.0, 0.0, 15.15], [0.0, 5.42, 17.7], [0.0, 1.81, 17.7], [-7.66, 3.61, 17.7], [-7.66, 1.81, 20.26], [-7.66, 5.42, 20.26], [0.0, 0.0, 20.26], [-0.0, 5.26, 22.61], [-0.0, 1.95, 22.61], [-7.62, 3.61, 22.88], [-7.77, 1.78, 25.46], [-7.77, 5.43, 25.46], [-0.0, 7.22, 24.8], [-5.09, 5.57, 48.43], [-5.09, 1.65, 48.42], [-2.65, 3.61, 46.77], [-7.53, 3.61, 46.77], [-5.09, 7.22, 46.78], [-7.43, 7.22, 46.78], [-2.75, 7.22, 46.8], [-5.09, 1.65, 45.12], [-5.09, 5.56, 45.12], [-10.19, 1.97, 44.89], [-10.2, 5.26, 44.89], [-7.63, 7.22, 43.21], [-2.54, 7.22, 43.21], [-10.19, 3.61, 43.22], [-2.32, 3.61, 43.22], [-7.85, 3.61, 43.22], [-10.19, 5.27, 41.57], [-10.19, 1.95, 41.57], [-5.09, 5.57, 41.29], [-5.09, 1.66, 41.29], [-2.54, 3.61, 39.64], [-7.64, 3.61, 39.64], [-5.09, 7.22, 39.64], [-7.43, 7.22, 39.64], [-2.75, 7.22, 39.64], [-5.08, 1.66, 37.98], [-5.09, 5.57, 37.99], [-10.2, 1.96, 37.71], [-10.2, 5.27, 37.71], [-7.64, 7.22, 36.06], [-2.53, 7.22, 36.06], [-10.19, 3.61, 36.06], [-2.32, 3.6, 36.06], [-7.85, 3.61, 36.06], [-10.19, 5.27, 34.4], [-10.19, 1.95, 34.41], [-5.09, 5.57, 34.13], [-5.09, 1.66, 34.13], [-2.49, 3.61, 32.44], [-7.68, 3.61, 32.44], [-5.09, 7.22, 32.48], [-7.42, 7.22, 32.5], [-2.75, 7.22, 32.5], [-5.09, 1.66, 30.83], [-5.09, 5.57, 30.83], [-10.19, 1.92, 30.57], [-10.19, 5.31, 30.56], [-7.72, 0.0, 29.07], [-2.46, 0.0, 29.07], [-10.2, 3.61, 28.84], [-2.34, 3.62, 28.74], [-7.84, 3.61, 28.72], [-10.21, 5.24, 27.14], [-10.21, 1.99, 27.14]], "largest_force_eV_per_A": 0.016}, "notes_on_the_results": {"warnings": ["Cs₂PtCl₆'s bare levels, and so the dipole, are those of its partly filled plane, and may be far from a real surface's. So may the line-up, where the crystals hardly bond."]}, "run_times": ["structure search with the learned potential PET-MAD and D3 (102 atoms): 165 s on 16 vCPUs (AMD EPYC).", "r²SCAN+rVV10 potentials and edges of a bulk crystal in our DFT code, 2 runs (3 to 9 atoms): 5 to 8 s each on 16 vCPUs (AMD EPYC).", "HSE06 band edges of a bulk crystal in our DFT code, 2 runs (3 to 9 atoms): 6 to 10 s each on 16 vCPUs (AMD EPYC).", "r²SCAN+rVV10 relaxation of a slab in our DFT code, 3 runs (48 to 102 atoms): 43 to 222 s each on 16 vCPUs (AMD EPYC, Intel Xeon).", "r²SCAN+rVV10 single point of a slab in our DFT code, 3 runs (48 to 102 atoms): 19 to 124 s each on 16 vCPUs (AMD EPYC, Intel Xeon)."]}